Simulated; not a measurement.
{"material": "P4/mmm PdHg(101) on Pa-3 PtP₂(100)", "family": "metals on semiconductors and insulators", "design": {"substrate": "PtP2", "film": "PdHg", "fit": 1}, "method": "One abrupt interface between two stoichiometric slabs in vacuum, at 0 K, with the film strained to the substrate. Indices are on the axes of each space group's standard setting. Each crystal was relaxed beforehand in r²SCAN+rVV10 in VASP. The learned potential PET-MAD ranked its faces and endings, and with D3 chose the arrangement, and but for magnetic metals and some other magnets set the film's thinning and inner displacements and each slab's far face, which DFT holds as they are. r²SCAN+rVV10 in our DFT code (PAW, 480 eV, dipole correction) relaxed up to 6 Å on each side of the interface, and the same atoms of each slab alone, for up to three pairs of endings. The values are those of the pair with the highest work of separation less the cost of its two cuts, which is the potential's less what the bare slabs gain in DFT. Band edges are those of the unstrained bulk crystals in HSE06, plus any spin–orbit shift from r²SCAN in VASP, lined up by the atoms' potentials in each slab's middle, and followed to the interface along any field there.", "check_against_measurements": {"summary": "The barriers were compared with published measurements on 249 pairs, whatever face was measured and with a pair's two barriers related by its measured gap, and were 0.45 eV off for electrons and 0.53 for holes (root mean square), with the largest misses on wide gaps. Their differences between two substrates under one metal beat predicting none, though for electrons only narrowly without the gaps of over 5 eV, but those between two metals on one substrate didn't: they were 0.44 eV off against 0.38, though 70% of those measured at 0.2 eV or more had the right sign. The works were compared with those of 62 pairs, mostly from liquid drops on ceramics or glass and then raised by 28% (the median by which the solid metals' calculated surface energies exceed their liquids' measured surface tensions), and were 0.76 J/m² too high on average, most of all on nitrides, SiC and diamond, and their differences were worse than predicting none (1.04 against 0.54 J/m²). The dipole is unchecked. Where two metals' barriers were calculated to differ by 0.65 eV or more, the measured difference was typically a third of that, so a ranking of metals is the calculation's, and may not hold in real contacts. The 25 electron barriers that were calculated at 0.6 eV or less, with 1.5 eV or more for holes, were 0.5 eV too low on average. About a fifth of the library was added after this comparison: most of its magnets, ordered alloys and semimetals, every crystal of over 24 atoms, and those with Pr, Nd or a noble gas. Eleven electron barriers with those metals, seven of them Cr's, were then 0.77 eV off, or 0.43 without Cr on BN, which was 2.2 eV too low. Three more were stopped unfinished.", "properties": {"electron barrier": {"bar": "missed, with an error in a change of substrate of 0.63 eV, against a bar of 0.40 and 1.31 for predicting no change", "least_change_taken_as_resolved": "0.65 eV"}, "hole barrier": {"bar": "missed, with an error in a change of substrate of 0.80 eV, against a bar of 0.40 and 1.71 for predicting no change", "least_change_taken_as_resolved": "0.8 eV"}}, "failed": {"a barrier's change between two metals on one substrate": "an error of 0.44 eV, against a bar of 0.40 and 0.38 for predicting no change", "work of separation": "an error in a change of 1.04 J/m², against a bar of 0.45 and 0.54 for predicting no change"}}, "known_limit": "Against measurements of liquid metals on crystals with a gap, this method's works of separation did worse than predicting no change. They are those of ideal, clean faces, and can be many times the measured ones, above all on diamond, SiC and nitrides.", "warnings": ["Nothing tests how far the two crystals would react in time, or whether this interface could be grown. Other faces, endings or oxygen contents can give very different values."], "caution": "Some of these results are doubtful; see the notes after them.", "substrate": {"formula": "PtP2", "space_group": "Pa-3", "lattice_lengths_A": [5.713, 5.713, 5.713], "face": "(100)", "cells_in_the_ending": 1, "outer_planes_before_relaxing": "P₂, Pt₂ at 0.6 Å, P₂ at 1.3 Å, P₂ at 2.9 Å", "on_the_relaxed_bare_face": "each element's outermost atom lies at a depth of 0.0 Å for P and 0.7 Å for Pt", "hse06_gap_eV": 1.76, "r2scan_rvv10_gap_without_spin_orbit_coupling_eV": 1.41, "spin_orbit_coupling_included": true, "bare_ionisation_energy_eV": 6.14, "bare_electron_affinity_eV": 4.38}, "film": {"formula": "PdHg", "space_group": "P4/mmm", "lattice_lengths_A": [3.03, 3.03, 3.791], "face": "(101)", "cells_in_the_ending": 1, "outer_planes_before_relaxing": "PdHg, PdHg at 2.4 Å", "on_the_relaxed_bare_face": "each element's outermost atom lies at a depth of 0.0 Å for Hg and 0.3 Å for Pd", "note": "The lattice lengths are the unstrained crystal's, and the bare levels the strained film's.", "bare_work_function_eV": 4.8}, "fit": "7 cells of PdHg(101) on 3 of PtP₂(100), with [1-1-1] along [010], in 97.9 Å² and 214 atoms; the film is strained by −0.1% and −4.8% in the plane and +2.7% along its normal", "values": {"electron_barrier_eV": 0.97, "hole_barrier_eV": 0.79, "work_of_separation_J_per_m2": 2.02, "shortest_distance_across_A": 2.28, "interface_dipole_eV": -0.55}, "standard_errors": {}, "definitions": {"electron_barrier_eV": "The substrate's conduction edge less the Fermi level.", "hole_barrier_eV": "The Fermi level less the substrate's valence edge.", "work_of_separation_J_per_m2": "The energy to part the interface into two relaxed slabs, with the film still strained.", "shortest_distance_across_A": "The shortest distance between an atom of the substrate and one of the film.", "interface_dipole_eV": "How far joining raises the film's levels against the substrate's, from where a common vacuum level puts them."}, "search": ["the learned potential PET-MAD, with D3's dispersion, relaxed 32 placings, and has a work of separation of 2.11 J/m² for this one", "PtP₂ ends, before relaxing and in one cell of its face, in P₂, Pt₂ at 0.6 Å, P₂ at 1.3 Å, P₂ at 2.9 Å", "PdHg ends, before relaxing and in one cell of its face, in PdHg, PdHg at 2.4 Å", "PdHg's (101) is (111) on the fcc-like axes that are often used for it"], "other_endings": [], "bonding": "shortest distance across 2.28 Å (Pd–P, the film's atom first); contacts within 1.17 times their covalent radii and 0.7 Å of both atoms' shortest: Pd–P 6.1 per nm² at 2.28–2.80 Å, Hg–P 3.1 per nm² at 2.48–2.78 Å, Pd–Pt 4.1 per nm² at 2.82–2.90 Å, Hg–Pt 4.1 per nm² at 2.91–3.12 Å", "structure": {"cell_A": [[5.713, 0.0, 0.0], [0.0, 17.139, 0.0], [0.0, 0.0, 48.0]], "symbols": "P P Pt Pt P P P P Pt Pt P P P P Pt Pt P P P P Pt Pt P P P P Pt Pt P P P P Pt Pt P P P P Pt Pt P P P P Pt Pt P P P P Pt Pt P P P P Pt Pt P P P P Pt Pt P P P P Pt Pt P P P P Pt Pt P P P P Pt Pt P P P P Pt Pt P P P P Pt Pt P P P P Pt Pt P P P P Pt Pt P P P P Pt Pt P P P P Pt Pt P P P P Pt Pt P P P P Pt Pt P P P P Pt Pt P P P P Pt Pt P P Pd Hg Pd Hg Pd Hg Pd Hg Pd Hg Pd Hg Pd Hg Pd Hg Pd Hg Pd Hg Pd Hg Pd Hg Pd Hg Pd Hg Pd Hg Pd Hg Pd Hg Pd Hg Pd Hg Pd Hg Pd Hg Pd Hg Pd Hg Pd Hg Pd Hg Pd Hg Pd Hg Pd Hg Pd Hg Pd Hg Pd Hg Pd Hg Pd Hg Pd Hg Pd Hg", "substrate_atoms": 144, "positions_from_the_learned_potential_A": [[3.55, 3.59, 7.41], [5.02, 0.73, 7.41], [5.67, 2.86, 8.09], [2.9, 0.0, 8.09], [2.22, 2.24, 8.51], [0.63, 5.1, 8.51], [3.49, 5.07, 10.24], [5.08, 2.22, 10.23], [0.0, 17.13, 10.85], [2.85, 2.85, 10.85], [2.22, 0.64, 11.45], [0.64, 3.49, 11.45], [3.48, 3.48, 13.06], [5.08, 0.63, 13.06], [0.0, 2.86, 13.69], [2.86, 0.0, 13.69], [2.23, 2.23, 14.31], [0.63, 5.08, 14.31], [3.48, 5.08, 15.91], [5.08, 2.23, 15.91], [0.0, 0.0, 16.54], [2.86, 2.86, 16.54], [2.23, 0.63, 17.17], [0.63, 3.48, 17.17], [3.48, 3.48, 18.77], [5.08, 0.63, 18.77], [0.0, 2.86, 19.4], [2.86, 0.0, 19.4], [2.23, 2.23, 20.03], [0.63, 5.08, 20.03], [3.48, 5.08, 21.63], [5.08, 2.23, 21.63], [0.0, 0.0, 22.26], [2.86, 2.86, 22.26], [2.23, 0.63, 22.88], [0.63, 3.48, 22.88], [3.48, 3.49, 24.49], [5.07, 0.62, 24.48], [5.7, 2.85, 25.1], [2.85, 17.13, 25.11], [2.21, 2.21, 25.72], [0.63, 5.08, 25.71], [3.49, 5.05, 27.4], [5.03, 2.18, 27.33], [0.0, 17.12, 27.89], [2.81, 2.83, 27.91], [2.15, 0.63, 28.54], [0.55, 3.46, 28.54], [3.55, 9.3, 7.41], [5.02, 6.44, 7.41], [5.67, 8.57, 8.09], [2.9, 5.72, 8.09], [2.22, 7.95, 8.51], [0.63, 10.81, 8.51], [3.49, 10.79, 10.24], [5.08, 7.93, 10.23], [0.0, 5.71, 10.85], [2.85, 8.56, 10.85], [2.22, 6.35, 11.45], [0.64, 9.2, 11.45], [3.48, 9.2, 13.06], [5.08, 6.34, 13.06], [0.0, 8.57, 13.69], [2.86, 5.71, 13.69], [2.23, 7.94, 14.31], [0.63, 10.8, 14.31], [3.48, 10.8, 15.91], [5.08, 7.94, 15.91], [0.0, 5.71, 16.54], [2.86, 8.57, 16.54], [2.23, 6.34, 17.17], [0.63, 9.2, 17.17], [3.48, 9.2, 18.77], [5.08, 6.34, 18.77], [0.0, 8.57, 19.4], [2.86, 5.71, 19.4], [2.23, 7.94, 20.03], [0.63, 10.8, 20.03], [3.48, 10.8, 21.63], [5.08, 7.94, 21.63], [0.0, 5.71, 22.26], [2.86, 8.57, 22.26], [2.23, 6.34, 22.88], [0.63, 9.2, 22.88], [3.5, 9.19, 24.49], [5.08, 6.34, 24.49], [0.01, 8.56, 25.11], [2.86, 5.7, 25.11], [2.23, 7.93, 25.72], [0.64, 10.79, 25.7], [3.52, 10.77, 27.38], [5.1, 7.92, 27.4], [0.01, 5.68, 27.89], [2.86, 8.55, 27.9], [2.19, 6.39, 28.51], [0.71, 9.28, 28.52], [3.55, 15.01, 7.41], [5.02, 12.15, 7.41], [5.67, 14.29, 8.09], [2.9, 11.43, 8.09], [2.22, 13.67, 8.51], [0.63, 16.52, 8.51], [3.49, 16.5, 10.24], [5.08, 13.64, 10.23], [0.0, 11.42, 10.85], [2.85, 14.28, 10.85], [2.22, 12.06, 11.45], [0.64, 14.92, 11.45], [3.48, 14.91, 13.06], [5.08, 12.05, 13.06], [0.0, 14.28, 13.69], [2.86, 11.43, 13.69], [2.23, 13.65, 14.31], [0.63, 16.51, 14.31], [3.48, 16.51, 15.91], [5.08, 13.65, 15.91], [0.0, 11.43, 16.54], [2.86, 14.28, 16.54], [2.23, 12.05, 17.17], [0.63, 14.91, 17.17], [3.48, 14.91, 18.77], [5.08, 12.05, 18.77], [0.0, 14.28, 19.4], [2.86, 11.43, 19.4], [2.23, 13.65, 20.03], [0.63, 16.51, 20.03], [3.48, 16.51, 21.63], [5.08, 13.65, 21.63], [0.0, 11.43, 22.26], [2.86, 14.28, 22.26], [2.23, 12.05, 22.88], [0.63, 14.91, 22.88], [3.49, 14.92, 24.48], [5.09, 12.05, 24.48], [5.71, 14.27, 25.1], [2.87, 11.41, 25.1], [2.23, 13.65, 25.69], [0.62, 16.5, 25.71], [3.48, 16.48, 27.38], [5.08, 13.63, 27.38], [0.03, 11.42, 27.88], [2.86, 14.27, 27.86], [2.19, 12.13, 28.43], [0.72, 14.95, 28.46], [5.42, 5.09, 40.26], [2.55, 5.08, 40.59], [1.39, 6.06, 37.98], [0.14, 3.61, 37.95], [4.69, 4.59, 35.56], [1.83, 4.59, 35.56], [0.7, 5.62, 33.23], [5.21, 3.16, 33.02], [4.34, 4.29, 29.96], [1.56, 4.3, 30.95], [1.34, 2.64, 40.26], [4.18, 2.64, 40.59], [3.03, 3.61, 37.98], [1.77, 1.16, 37.95], [0.6, 2.14, 35.56], [3.46, 2.14, 35.56], [2.35, 3.12, 33.28], [1.1, 0.72, 33.07], [0.31, 1.91, 30.4], [3.26, 1.98, 30.83], [2.98, 0.19, 40.26], [0.1, 0.19, 40.59], [4.66, 1.16, 37.98], [3.41, 15.85, 37.95], [2.24, 16.83, 35.56], [5.09, 16.83, 35.56], [3.97, 0.69, 33.2], [2.73, 15.4, 33.09], [1.93, 16.68, 30.61], [4.73, 16.61, 30.66], [0.53, 12.43, 40.26], [3.36, 12.43, 40.59], [2.21, 13.41, 37.98], [0.96, 10.96, 37.95], [5.5, 11.93, 35.56], [2.64, 11.93, 35.56], [1.48, 12.95, 33.21], [0.28, 10.5, 33.16], [5.15, 11.59, 30.65], [2.31, 11.64, 30.86], [4.61, 14.88, 40.26], [1.73, 14.88, 40.59], [0.58, 15.85, 37.98], [5.04, 13.4, 37.95], [3.87, 14.38, 35.56], [1.01, 14.38, 35.56], [5.56, 15.41, 33.19], [4.36, 12.95, 33.09], [3.44, 14.17, 30.62], [0.58, 14.11, 30.83], [2.16, 9.98, 40.26], [5.0, 9.98, 40.59], [3.84, 10.96, 37.98], [2.59, 8.51, 37.95], [1.42, 9.48, 35.56], [4.28, 9.48, 35.56], [3.15, 10.48, 33.17], [1.96, 8.04, 33.16], [0.9, 9.13, 30.78], [3.81, 9.19, 30.57], [3.79, 7.53, 40.26], [0.92, 7.53, 40.59], [5.47, 8.51, 37.98], [4.22, 6.06, 37.95], [3.05, 7.04, 35.56], [0.2, 7.04, 35.56], [4.78, 8.04, 33.08], [3.61, 5.57, 33.11], [2.64, 6.73, 30.72], [5.45, 6.66, 30.66]], "relaxed_positions_A": [[3.55, 3.59, 7.41], [5.02, 0.73, 7.41], [5.67, 2.86, 8.09], [2.9, 0.0, 8.09], [2.22, 2.24, 8.51], [0.63, 5.1, 8.51], [3.49, 5.07, 10.24], [5.08, 2.22, 10.23], [0.0, 17.13, 10.85], [2.85, 2.85, 10.85], [2.22, 0.64, 11.45], [0.64, 3.49, 11.45], [3.48, 3.48, 13.06], [5.08, 0.63, 13.06], [0.0, 2.86, 13.69], [2.86, 0.0, 13.69], [2.23, 2.23, 14.31], [0.63, 5.08, 14.31], [3.48, 5.08, 15.91], [5.08, 2.23, 15.91], [0.0, 0.0, 16.54], [2.86, 2.86, 16.54], [2.23, 0.63, 17.17], [0.63, 3.48, 17.17], [3.48, 3.48, 18.77], [5.08, 0.63, 18.77], [0.0, 2.86, 19.4], [2.86, 0.0, 19.4], [2.23, 2.23, 20.03], [0.63, 5.08, 20.03], [3.48, 5.08, 21.63], [5.08, 2.23, 21.63], [0.0, 0.0, 22.26], [2.86, 2.86, 22.26], [2.23, 0.63, 22.88], [0.63, 3.48, 22.88], [3.48, 3.49, 24.49], [5.07, 0.63, 24.48], [5.7, 2.85, 25.1], [2.85, 17.14, 25.12], [2.21, 2.22, 25.73], [0.64, 5.07, 25.72], [3.49, 5.07, 27.38], [5.04, 2.21, 27.32], [0.0, 17.14, 27.91], [2.82, 2.85, 27.91], [2.15, 0.67, 28.55], [0.56, 3.48, 28.55], [3.55, 9.3, 7.41], [5.02, 6.44, 7.41], [5.67, 8.57, 8.09], [2.9, 5.72, 8.09], [2.22, 7.95, 8.51], [0.63, 10.81, 8.51], [3.49, 10.79, 10.24], [5.08, 7.93, 10.23], [0.0, 5.71, 10.85], [2.85, 8.56, 10.85], [2.22, 6.35, 11.45], [0.64, 9.2, 11.45], [3.48, 9.2, 13.06], [5.08, 6.34, 13.06], [0.0, 8.57, 13.69], [2.86, 5.71, 13.69], [2.23, 7.94, 14.31], [0.63, 10.8, 14.31], [3.48, 10.8, 15.91], [5.08, 7.94, 15.91], [0.0, 5.71, 16.54], [2.86, 8.57, 16.54], [2.23, 6.34, 17.17], [0.63, 9.2, 17.17], [3.48, 9.2, 18.77], [5.08, 6.34, 18.77], [0.0, 8.57, 19.4], [2.86, 5.71, 19.4], [2.23, 7.94, 20.03], [0.63, 10.8, 20.03], [3.48, 10.8, 21.63], [5.08, 7.94, 21.63], [0.0, 5.71, 22.26], [2.86, 8.57, 22.26], [2.23, 6.34, 22.88], [0.63, 9.2, 22.88], [3.49, 9.19, 24.49], [5.08, 6.34, 24.49], [0.01, 8.56, 25.12], [2.86, 5.7, 25.11], [2.23, 7.92, 25.73], [0.65, 10.78, 25.72], [3.52, 10.79, 27.39], [5.09, 7.94, 27.41], [0.02, 5.7, 27.9], [2.85, 8.56, 27.91], [2.19, 6.39, 28.52], [0.7, 9.28, 28.54], [3.55, 15.01, 7.41], [5.02, 12.15, 7.41], [5.67, 14.29, 8.09], [2.9, 11.43, 8.09], [2.22, 13.67, 8.51], [0.63, 16.52, 8.51], [3.49, 16.5, 10.24], [5.08, 13.64, 10.23], [0.0, 11.42, 10.85], [2.85, 14.28, 10.85], [2.22, 12.06, 11.45], [0.64, 14.92, 11.45], [3.48, 14.91, 13.06], [5.08, 12.05, 13.06], [0.0, 14.28, 13.69], [2.86, 11.43, 13.69], [2.23, 13.65, 14.31], [0.63, 16.51, 14.31], [3.48, 16.51, 15.91], [5.08, 13.65, 15.91], [0.0, 11.43, 16.54], [2.86, 14.28, 16.54], [2.23, 12.05, 17.17], [0.63, 14.91, 17.17], [3.48, 14.91, 18.77], [5.08, 12.05, 18.77], [0.0, 14.28, 19.4], [2.86, 11.43, 19.4], [2.23, 13.65, 20.03], [0.63, 16.51, 20.03], [3.48, 16.51, 21.63], [5.08, 13.65, 21.63], [0.0, 11.43, 22.26], [2.86, 14.28, 22.26], [2.23, 12.05, 22.88], [0.63, 14.91, 22.88], [3.49, 14.92, 24.49], [5.09, 12.05, 24.49], [5.72, 14.28, 25.11], [2.87, 11.41, 25.11], [2.23, 13.64, 25.71], [0.63, 16.5, 25.72], [3.49, 16.51, 27.39], [5.08, 13.65, 27.39], [0.04, 11.43, 27.9], [2.86, 14.29, 27.89], [2.21, 12.13, 28.46], [0.72, 14.97, 28.49], [5.48, 5.17, 40.3], [2.6, 5.16, 40.63], [1.45, 6.14, 38.02], [0.2, 3.69, 37.99], [4.74, 4.67, 35.6], [1.89, 4.67, 35.6], [0.69, 5.65, 33.26], [5.21, 3.19, 33.06], [4.31, 4.29, 29.94], [1.58, 4.34, 30.99], [1.4, 2.72, 40.3], [4.24, 2.72, 40.63], [3.08, 3.69, 38.02], [1.83, 1.24, 37.99], [0.66, 2.22, 35.6], [3.52, 2.22, 35.6], [2.35, 3.15, 33.33], [1.1, 0.75, 33.09], [0.33, 1.95, 30.42], [3.25, 2.01, 30.88], [3.03, 0.27, 40.3], [0.16, 0.27, 40.63], [4.71, 1.25, 38.02], [3.46, 15.93, 37.99], [2.29, 16.91, 35.6], [5.15, 16.91, 35.6], [3.96, 0.73, 33.26], [2.72, 15.45, 33.12], [1.88, 16.69, 30.59], [4.7, 16.67, 30.67], [0.58, 12.51, 40.3], [3.42, 12.51, 40.63], [2.27, 13.49, 38.02], [1.01, 11.04, 37.99], [5.56, 12.01, 35.6], [2.7, 12.01, 35.6], [1.5, 13.0, 33.25], [0.31, 10.54, 33.19], [5.12, 11.63, 30.68], [2.27, 11.7, 30.91], [4.66, 14.96, 40.3], [1.79, 14.96, 40.63], [0.63, 15.94, 38.02], [5.1, 13.48, 37.99], [3.93, 14.46, 35.6], [1.07, 14.46, 35.6], [5.56, 15.46, 33.23], [4.37, 12.99, 33.12], [3.41, 14.24, 30.65], [0.54, 14.14, 30.88], [2.22, 10.06, 40.3], [5.05, 10.06, 40.63], [3.9, 11.04, 38.02], [2.65, 8.59, 37.99], [1.48, 9.56, 35.6], [4.33, 9.56, 35.6], [3.17, 10.52, 33.2], [1.96, 8.09, 33.17], [0.85, 9.17, 30.8], [3.78, 9.23, 30.59], [3.85, 7.61, 40.3], [0.97, 7.61, 40.63], [5.53, 8.59, 38.02], [4.28, 6.14, 37.99], [3.11, 7.12, 35.6], [0.25, 7.12, 35.6], [4.79, 8.07, 33.12], [3.6, 5.62, 33.16], [2.64, 6.76, 30.72], [5.44, 6.66, 30.69]], "largest_force_eV_per_A": 0.018}, "notes_on_the_results": {"warnings": ["Alone, the slab of PtP₂ has states deep in its gap, as a face that isn't fully reconstructed does. Its bare levels, the dipole and the work may therefore be far from a real surface's, and so may the line-up where the crystals hardly bond."]}, "run_times": ["structure search with the learned potential PET-MAD and D3 (214 atoms): 686 s on 16 vCPUs (AMD EPYC).", "r²SCAN+rVV10 potentials and edges of a bulk crystal in our DFT code (12 atoms): 4 s on 16 vCPUs (AMD EPYC).", "HSE06 band edges of a bulk crystal in our DFT code (12 atoms): 7 s on 16 vCPUs (AMD EPYC).", "r²SCAN+rVV10 relaxation of a slab in our DFT code, 3 runs (70 to 214 atoms): 211 to 2,778 s each on 16 vCPUs (Intel Xeon).", "r²SCAN+rVV10 single point of a slab in our DFT code (214 atoms): 316 s on 60 vCPUs (Intel Xeon).", "r²SCAN+rVV10 single point of a slab in our DFT code, 2 runs (70 to 144 atoms): 170 to 315 s each on 16 vCPUs (Intel Xeon)."]}